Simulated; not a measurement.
{"series": "On bare amorphous Al₂O₃, a reagent hands one F to one Al atom, while the rest of it bonds to an O atom", "what_changes": "the reagent", "about": "These values are gathered from the members' own records, and the series may have further members that aren't given here. A pair of members is compared in the methods that have both. The methods disagree on it if two put it in opposite orders, each by more than any stated margin, and it's otherwise too close to tell if one is within that margin. Signs are counted likewise. A percentage is null where the mean size is within the margin. Agreement between methods doesn't show that they're right.", "quantities": [{"quantity": "the barrier from the lowest earlier minimum on the surface to the saddle, in eV", "methods_and_checks": ["A model of a step in thermal atomic layer etching. Materials and reagents are varied systematically, so this pair needn't be a known or workable etch. A star marks what is bound to the surface. Each gas is the one written molecule, though some would condense or form dimers, as those of Al and Ga do strongly. Plane-wave PAW DFT on slabs in the DFT code, with no zero-point terms. A learned potential proposed the structures, r²SCAN+rVV10 converged them, and any other method is a single point on those. This sort of step hasn't been checked against measurements on surfaces. RPBE has no dispersion term, so can put a state that dispersion binds, as it does a large adsorbed molecule, far too high. The methods' agreement is therefore also counted without it. A search with twice the effort and another seed led DFT to a highest saddle or a product over 0.1 eV lower in 8 of 28 repeated cases (by up to 1.19 eV), and to another sort of outcome in 3. On bare oxides alone, it found a lower one in 4 of 7. Products in which the halogen has also taken the site of one of the surface's O weren't sought, so the series leave out the few that turned up. "], "members": [{"member": "BF₃", "note": "O* + BF₃ → O–BF₂* + F*. B goes to a bridging O of the same Al atom. A path with no barrier was found."}, {"member": "CF₄", "note": "O* + CF₄ → O–CF₃* + F*. C goes to a bridging O of the same Al atom. Its own record lists a doubt.", "r²SCAN+rVV10": 1.47, "HSE06-D3(BJ)": 1.78, "rev-vdW-DF2": 1.33, "RPBE": 1.48, "ωB97M-V": 1.8}, {"member": "COF₂", "note": "No reliable value was found."}, {"member": "MoF₆", "note": "O* + MoF₆ → O–MoF₅* + F*. Mo goes to a bridging O of the same Al atom. The Mo–O bond is already made at the path's start, and its forming may have a barrier. Its own record lists a doubt.", "r²SCAN+rVV10": 0.16, "HSE06-D3(BJ)": 0.13, "rev-vdW-DF2": 0.09, "RPBE": 0.01}, {"member": "NbF₅", "note": "O* + NbF₅ → O–NbF₄* + F*. Nb goes to a bridging O of the same Al atom. The Nb–O bond is already made at the path's start, and its forming may have a barrier. Its own record lists a doubt.", "r²SCAN+rVV10": 0.5, "HSE06-D3(BJ)": 0.4, "rev-vdW-DF2": 0.41, "RPBE": 0.31, "ωB97M-V": 0.45}, {"member": "SF₄", "note": "O* + SF₄ → O–SF₃* + F*. S goes to a bridging O of the same Al atom. A path with no barrier was found."}, {"member": "SiF₄", "note": "O* + SiF₄ → O–SiF₃* + F*. Si goes to a bridging O of the same Al atom. The Si–O bond forms before the path's start. DFT relaxed the hovering gas straight into that adduct. Its path's highest saddle is another motion's."}, {"member": "TiF₄", "note": "O* + TiF₄ → O–TiF₃* + F*. Ti goes to a bridging O of the same Al atom. The Ti–O bond is already made at the path's start, and its forming may have a barrier. Its own record lists a doubt. ", "r²SCAN+rVV10": 0.35, "HSE06-D3(BJ)": 0.28, "rev-vdW-DF2": 0.29, "RPBE": 0.23, "ωB97M-V": 0.33}], "agreement": {"margin": 0.03, "all methods but RPBE": {"on_each_member's_sign": {"agree": 4, "disagree": 0}, "on_each_pair's_order": {"agree": 6, "disagree": 0}}, "all methods": {"on_each_member's_sign": {"agree": 3, "disagree": 0, "too_close_to_tell": 1}, "on_each_pair's_order": {"agree": 6, "disagree": 0}}, "HSE06-D3(BJ) against r²SCAN+rVV10": {"on_each_member's_sign": {"agree": 4, "disagree": 0}, "on_each_pair's_order": {"agree": 6, "disagree": 0}, "mean_difference": 0.0275, "mean_absolute_difference_as_percent_of_the_mean_size": 20.6, "mean_absolute_difference_in_changes_between_members_as_percent_of_their_mean_size": 31.1}, "rev-vdW-DF2 against r²SCAN+rVV10": {"on_each_member's_sign": {"agree": 4, "disagree": 0}, "on_each_pair's_order": {"agree": 6, "disagree": 0}, "mean_difference": -0.09, "mean_absolute_difference_as_percent_of_the_mean_size": 14.5, "mean_absolute_difference_in_changes_between_members_as_percent_of_their_mean_size": 6.4}, "ωB97M-V against r²SCAN+rVV10": {"on_each_member's_sign": {"agree": 3, "disagree": 0}, "on_each_pair's_order": {"agree": 3, "disagree": 0}, "mean_difference": 0.0867, "mean_absolute_difference_as_percent_of_the_mean_size": 17.2, "mean_absolute_difference_in_changes_between_members_as_percent_of_their_mean_size": 33.9}, "RPBE against r²SCAN+rVV10": {"on_each_member's_sign": {"agree": 3, "disagree": 0, "too_close_to_tell": 1}, "on_each_pair's_order": {"agree": 6, "disagree": 0}, "mean_difference": -0.112, "mean_absolute_difference_as_percent_of_the_mean_size": 19.0, "mean_absolute_difference_in_changes_between_members_as_percent_of_their_mean_size": 15.4}}}, {"quantity": "the largest rise on the whole way from the reactants to the products, any desorption included, in eV", "methods_and_checks": ["A model of a step in thermal atomic layer etching. Materials and reagents are varied systematically, so this pair needn't be a known or workable etch. A star marks what is bound to the surface. Each gas is the one written molecule, though some would condense or form dimers, as those of Al and Ga do strongly. Plane-wave PAW DFT on slabs in the DFT code, with no zero-point terms. A learned potential proposed the structures, r²SCAN+rVV10 converged them, and any other method is a single point on those. This sort of step hasn't been checked against measurements on surfaces. RPBE has no dispersion term, so can put a state that dispersion binds, as it does a large adsorbed molecule, far too high. The methods' agreement is therefore also counted without it. A search with twice the effort and another seed led DFT to a highest saddle or a product over 0.1 eV lower in 8 of 28 repeated cases (by up to 1.19 eV), and to another sort of outcome in 3. On bare oxides alone, it found a lower one in 4 of 7. Products in which the halogen has also taken the site of one of the surface's O weren't sought, so the series leave out the few that turned up. "], "members": [{"member": "BF₃", "note": "O* + BF₃ → O–BF₂* + F*. B goes to a bridging O of the same Al atom. A path with no barrier was found. The rise from the adsorbed complex is unknown."}, {"member": "CF₄", "note": "O* + CF₄ → O–CF₃* + F*. C goes to a bridging O of the same Al atom. Its own record lists a doubt.", "r²SCAN+rVV10": 1.47, "HSE06-D3(BJ)": 1.78, "rev-vdW-DF2": 1.33, "RPBE": 1.58, "ωB97M-V": 1.8}, {"member": "COF₂", "note": "No reliable value was found."}, {"member": "MoF₆", "note": "O* + MoF₆ → O–MoF₅* + F*. Mo goes to a bridging O of the same Al atom. The Mo–O bond is already made at the path's start, and its forming may have a barrier. Its own record lists a doubt.", "r²SCAN+rVV10": 0.16, "HSE06-D3(BJ)": 0.13, "rev-vdW-DF2": 0.09, "RPBE": 0.01}, {"member": "NbF₅", "note": "O* + NbF₅ → O–NbF₄* + F*. Nb goes to a bridging O of the same Al atom. The Nb–O bond is already made at the path's start, and its forming may have a barrier. Its own record lists a doubt.", "r²SCAN+rVV10": 0.5, "HSE06-D3(BJ)": 0.4, "rev-vdW-DF2": 0.41, "RPBE": 0.41, "ωB97M-V": 0.45}, {"member": "SF₄", "note": "O* + SF₄ → O–SF₃* + F*. S goes to a bridging O of the same Al atom. A path with no barrier was found. The rise from the adsorbed complex is unknown."}, {"member": "SiF₄", "note": "O* + SiF₄ → O–SiF₃* + F*. Si goes to a bridging O of the same Al atom. The Si–O bond forms before the path's start. DFT relaxed the hovering gas straight into that adduct. Its path's highest saddle is another motion's."}, {"member": "TiF₄", "note": "O* + TiF₄ → O–TiF₃* + F*. Ti goes to a bridging O of the same Al atom. The Ti–O bond is already made at the path's start, and its forming may have a barrier. Its own record lists a doubt. ", "r²SCAN+rVV10": 0.35, "HSE06-D3(BJ)": 0.28, "rev-vdW-DF2": 0.29, "RPBE": 0.23, "ωB97M-V": 0.33}], "agreement": {"margin": 0.03, "all methods but RPBE": {"on_each_member's_sign": {"agree": 4, "disagree": 0}, "on_each_pair's_order": {"agree": 6, "disagree": 0}}, "all methods": {"on_each_member's_sign": {"agree": 3, "disagree": 0, "too_close_to_tell": 1}, "on_each_pair's_order": {"agree": 6, "disagree": 0}}, "HSE06-D3(BJ) against r²SCAN+rVV10": {"on_each_member's_sign": {"agree": 4, "disagree": 0}, "on_each_pair's_order": {"agree": 6, "disagree": 0}, "mean_difference": 0.0275, "mean_absolute_difference_as_percent_of_the_mean_size": 20.6, "mean_absolute_difference_in_changes_between_members_as_percent_of_their_mean_size": 31.1}, "rev-vdW-DF2 against r²SCAN+rVV10": {"on_each_member's_sign": {"agree": 4, "disagree": 0}, "on_each_pair's_order": {"agree": 6, "disagree": 0}, "mean_difference": -0.09, "mean_absolute_difference_as_percent_of_the_mean_size": 14.5, "mean_absolute_difference_in_changes_between_members_as_percent_of_their_mean_size": 6.4}, "ωB97M-V against r²SCAN+rVV10": {"on_each_member's_sign": {"agree": 3, "disagree": 0}, "on_each_pair's_order": {"agree": 3, "disagree": 0}, "mean_difference": 0.0867, "mean_absolute_difference_as_percent_of_the_mean_size": 17.2, "mean_absolute_difference_in_changes_between_members_as_percent_of_their_mean_size": 33.9}, "RPBE against r²SCAN+rVV10": {"on_each_member's_sign": {"agree": 3, "disagree": 0, "too_close_to_tell": 1}, "on_each_pair's_order": {"agree": 6, "disagree": 0}, "mean_difference": -0.0625, "mean_absolute_difference_as_percent_of_the_mean_size": 19.0, "mean_absolute_difference_in_changes_between_members_as_percent_of_their_mean_size": 19.9}}}, {"quantity": "the saddle's energy from the gas, in eV", "methods_and_checks": ["A model of a step in thermal atomic layer etching. Materials and reagents are varied systematically, so this pair needn't be a known or workable etch. A star marks what is bound to the surface. Each gas is the one written molecule, though some would condense or form dimers, as those of Al and Ga do strongly. Plane-wave PAW DFT on slabs in the DFT code, with no zero-point terms. A learned potential proposed the structures, r²SCAN+rVV10 converged them, and any other method is a single point on those. This sort of step hasn't been checked against measurements on surfaces. RPBE has no dispersion term, so can put a state that dispersion binds, as it does a large adsorbed molecule, far too high. The methods' agreement is therefore also counted without it. A search with twice the effort and another seed led DFT to a highest saddle or a product over 0.1 eV lower in 8 of 28 repeated cases (by up to 1.19 eV), and to another sort of outcome in 3. On bare oxides alone, it found a lower one in 4 of 7. Products in which the halogen has also taken the site of one of the surface's O weren't sought, so the series leave out the few that turned up. "], "members": [{"member": "BF₃", "note": "O* + BF₃ → O–BF₂* + F*. B goes to a bridging O of the same Al atom. A path with no barrier was found."}, {"member": "CF₄", "note": "O* + CF₄ → O–CF₃* + F*. C goes to a bridging O of the same Al atom. Its own record lists a doubt.", "r²SCAN+rVV10": 1.15, "HSE06-D3(BJ)": 1.57, "rev-vdW-DF2": 1.12, "RPBE": 1.58, "ωB97M-V": 1.51}, {"member": "COF₂", "note": "No reliable value was found."}, {"member": "MoF₆", "note": "O* + MoF₆ → O–MoF₅* + F*. Mo goes to a bridging O of the same Al atom. The Mo–O bond is already made at the path's start, and its forming may have a barrier. Its own record lists a doubt.", "r²SCAN+rVV10": -2.47, "HSE06-D3(BJ)": -2.39, "rev-vdW-DF2": -2.07, "RPBE": -1.24}, {"member": "NbF₅", "note": "O* + NbF₅ → O–NbF₄* + F*. Nb goes to a bridging O of the same Al atom. The Nb–O bond is already made at the path's start, and its forming may have a barrier. Its own record lists a doubt.", "r²SCAN+rVV10": -2.64, "HSE06-D3(BJ)": -2.64, "rev-vdW-DF2": -2.27, "RPBE": -1.41, "ωB97M-V": -2.59}, {"member": "SF₄", "note": "O* + SF₄ → O–SF₃* + F*. S goes to a bridging O of the same Al atom. A path with no barrier was found."}, {"member": "SiF₄", "note": "O* + SiF₄ → O–SiF₃* + F*. Si goes to a bridging O of the same Al atom. The Si–O bond forms before the path's start. DFT relaxed the hovering gas straight into that adduct. Its path's highest saddle is another motion's."}, {"member": "TiF₄", "note": "O* + TiF₄ → O–TiF₃* + F*. Ti goes to a bridging O of the same Al atom. The Ti–O bond is already made at the path's start, and its forming may have a barrier. Its own record lists a doubt. ", "r²SCAN+rVV10": -2.44, "HSE06-D3(BJ)": -2.37, "rev-vdW-DF2": -2.05, "RPBE": -1.17, "ωB97M-V": -2.29}], "agreement": {"margin": 0.03, "all methods but RPBE": {"on_each_member's_sign": {"agree": 4, "disagree": 0}, "on_each_pair's_order": {"agree": 5, "disagree": 0, "too_close_to_tell": 1}}, "all methods": {"on_each_member's_sign": {"agree": 4, "disagree": 0}, "on_each_pair's_order": {"agree": 5, "disagree": 0, "too_close_to_tell": 1}}, "HSE06-D3(BJ) against r²SCAN+rVV10": {"on_each_member's_sign": {"agree": 4, "disagree": 0}, "on_each_pair's_order": {"agree": 5, "disagree": 0, "too_close_to_tell": 1}, "mean_difference": 0.143, "mean_absolute_difference_as_percent_of_the_mean_size": 6.6, "mean_absolute_difference_in_changes_between_members_as_percent_of_their_mean_size": 11.1}, "rev-vdW-DF2 against r²SCAN+rVV10": {"on_each_member's_sign": {"agree": 4, "disagree": 0}, "on_each_pair's_order": {"agree": 5, "disagree": 0, "too_close_to_tell": 1}, "mean_difference": 0.283, "mean_absolute_difference_as_percent_of_the_mean_size": 13.7, "mean_absolute_difference_in_changes_between_members_as_percent_of_their_mean_size": 11.5}, "ωB97M-V against r²SCAN+rVV10": {"on_each_member's_sign": {"agree": 3, "disagree": 0}, "on_each_pair's_order": {"agree": 3, "disagree": 0}, "mean_difference": 0.187, "mean_absolute_difference_as_percent_of_the_mean_size": 9.0, "mean_absolute_difference_in_changes_between_members_as_percent_of_their_mean_size": 8.2}, "RPBE against r²SCAN+rVV10": {"on_each_member's_sign": {"agree": 4, "disagree": 0}, "on_each_pair's_order": {"agree": 5, "disagree": 0, "too_close_to_tell": 1}, "mean_difference": 1.04, "mean_absolute_difference_as_percent_of_the_mean_size": 47.8, "mean_absolute_difference_in_changes_between_members_as_percent_of_their_mean_size": 22.1}}}, {"quantity": "the adsorption energy, in eV", "methods_and_checks": ["A model of a step in thermal atomic layer etching. Materials and reagents are varied systematically, so this pair needn't be a known or workable etch. A star marks what is bound to the surface. Each gas is the one written molecule, though some would condense or form dimers, as those of Al and Ga do strongly. Plane-wave PAW DFT on slabs in the DFT code, with no zero-point terms. A learned potential proposed the structures, r²SCAN+rVV10 converged them, and any other method is a single point on those. This sort of step hasn't been checked against measurements on surfaces. RPBE has no dispersion term, so can put a state that dispersion binds, as it does a large adsorbed molecule, far too high. The methods' agreement is therefore also counted without it. A search with twice the effort and another seed led DFT to a highest saddle or a product over 0.1 eV lower in 8 of 28 repeated cases (by up to 1.19 eV), and to another sort of outcome in 3. On bare oxides alone, it found a lower one in 4 of 7. Products in which the halogen has also taken the site of one of the surface's O weren't sought, so the series leave out the few that turned up. "], "members": [{"member": "BF₃", "note": "O* + BF₃ → O–BF₂* + F*. The gas is bound as an adduct, by its B to the surface's O. Its own record lists a doubt.", "r²SCAN+rVV10": -1.76, "HSE06-D3(BJ)": -1.6, "rev-vdW-DF2": -1.56, "RPBE": -0.98, "ωB97M-V": -1.7}, {"member": "CF₄", "note": "O* + CF₄ → O–CF₃* + F*. Its own record lists a doubt.", "r²SCAN+rVV10": -0.33, "HSE06-D3(BJ)": -0.21, "rev-vdW-DF2": -0.21, "RPBE": 0.1, "ωB97M-V": -0.29}, {"member": "COF₂", "note": "O* + COF₂ → O–COF* + F*. The gas is bound as an adduct, by its C to the surface's O. The ligand lands beside the reacting atom. Its own record lists a doubt.", "r²SCAN+rVV10": -1.82, "HSE06-D3(BJ)": -1.82, "rev-vdW-DF2": -1.54, "RPBE": -0.98, "ωB97M-V": -1.78}, {"member": "MoF₆", "note": "O* + MoF₆ → O–MoF₅* + F*. The gas is bound as an adduct, by its Mo to the surface's O. A ligand has all but passed to the surface. Its own record lists a doubt.", "r²SCAN+rVV10": -2.63, "HSE06-D3(BJ)": -2.52, "rev-vdW-DF2": -2.16, "RPBE": -1.25}, {"member": "NbF₅", "note": "O* + NbF₅ → O–NbF₄* + F*. The gas is bound as an adduct, by its Nb to the surface's O. A ligand has all but passed to the surface. Its own record lists a doubt.", "r²SCAN+rVV10": -3.14, "HSE06-D3(BJ)": -3.04, "rev-vdW-DF2": -2.68, "RPBE": -1.72, "ωB97M-V": -3.04}, {"member": "SF₄", "note": "O* + SF₄ → O–SF₃* + F*. A ligand has all but passed to the surface. Its own record lists a doubt.", "r²SCAN+rVV10": -1.25, "HSE06-D3(BJ)": -1.08, "rev-vdW-DF2": -1.09, "RPBE": -0.21, "ωB97M-V": -1.15}, {"member": "SiF₄", "note": "O* + SiF₄ → O–SiF₃* + F*. The gas is bound as an adduct, by its Si to the surface's O. A ligand has all but passed to the surface. Its own record lists a doubt.", "r²SCAN+rVV10": -2.14, "HSE06-D3(BJ)": -2.08, "rev-vdW-DF2": -1.81, "RPBE": -1.13, "ωB97M-V": -2.08}, {"member": "TiF₄", "note": "O* + TiF₄ → O–TiF₃* + F*. The gas is bound as an adduct, by its Ti to the surface's O. Its own record lists a doubt.", "r²SCAN+rVV10": -2.79, "HSE06-D3(BJ)": -2.65, "rev-vdW-DF2": -2.34, "RPBE": -1.4, "ωB97M-V": -2.62}], "agreement": {"margin": 0.03, "all methods but RPBE": {"on_each_member's_sign": {"agree": 8, "disagree": 0}, "on_each_pair's_order": {"agree": 27, "disagree": 0, "too_close_to_tell": 1}}, "all methods": {"on_each_member's_sign": {"agree": 7, "disagree": 1}, "on_each_pair's_order": {"agree": 27, "disagree": 0, "too_close_to_tell": 1}}, "HSE06-D3(BJ) against r²SCAN+rVV10": {"on_each_member's_sign": {"agree": 8, "disagree": 0}, "on_each_pair's_order": {"agree": 28, "disagree": 0}, "mean_difference": 0.107, "mean_absolute_difference_as_percent_of_the_mean_size": 5.4, "mean_absolute_difference_in_changes_between_members_as_percent_of_their_mean_size": 6.0}, "rev-vdW-DF2 against r²SCAN+rVV10": {"on_each_member's_sign": {"agree": 8, "disagree": 0}, "on_each_pair's_order": {"agree": 27, "disagree": 0, "too_close_to_tell": 1}, "mean_difference": 0.309, "mean_absolute_difference_as_percent_of_the_mean_size": 15.6, "mean_absolute_difference_in_changes_between_members_as_percent_of_their_mean_size": 15.7}, "ωB97M-V against r²SCAN+rVV10": {"on_each_member's_sign": {"agree": 7, "disagree": 0}, "on_each_pair's_order": {"agree": 21, "disagree": 0}, "mean_difference": 0.0814, "mean_absolute_difference_as_percent_of_the_mean_size": 4.3, "mean_absolute_difference_in_changes_between_members_as_percent_of_their_mean_size": 4.6}, "RPBE against r²SCAN+rVV10": {"on_each_member's_sign": {"agree": 7, "disagree": 1}, "on_each_pair's_order": {"agree": 27, "disagree": 0, "too_close_to_tell": 1}, "mean_difference": 1.04, "mean_absolute_difference_as_percent_of_the_mean_size": 52.3, "mean_absolute_difference_in_changes_between_members_as_percent_of_their_mean_size": 38.4}}}, {"quantity": "the reaction energy, in eV", "methods_and_checks": ["A model of a step in thermal atomic layer etching. Materials and reagents are varied systematically, so this pair needn't be a known or workable etch. A star marks what is bound to the surface. Each gas is the one written molecule, though some would condense or form dimers, as those of Al and Ga do strongly. Plane-wave PAW DFT on slabs in the DFT code, with no zero-point terms. A learned potential proposed the structures, r²SCAN+rVV10 converged them, and any other method is a single point on those. This sort of step hasn't been checked against measurements on surfaces. RPBE has no dispersion term, so can put a state that dispersion binds, as it does a large adsorbed molecule, far too high. The methods' agreement is therefore also counted without it. A search with twice the effort and another seed led DFT to a highest saddle or a product over 0.1 eV lower in 8 of 28 repeated cases (by up to 1.19 eV), and to another sort of outcome in 3. On bare oxides alone, it found a lower one in 4 of 7. Products in which the halogen has also taken the site of one of the surface's O weren't sought, so the series leave out the few that turned up. "], "members": [{"member": "BF₃", "note": "O* + BF₃ → O–BF₂* + F*. It's to the lowest product that was found, and not the path's own. In that product the ligand is mainly on another metal atom than the reacting one. Its own record lists a doubt.", "r²SCAN+rVV10": -2.84, "HSE06-D3(BJ)": -2.69, "rev-vdW-DF2": -2.56, "RPBE": -1.93, "ωB97M-V": -2.77}, {"member": "CF₄", "note": "O* + CF₄ → O–CF₃* + F*. It's to the lowest product that was found, and not the path's own. In that product the ligand is mainly on another metal atom than the reacting one. Its own record lists a doubt.", "r²SCAN+rVV10": -2.79, "HSE06-D3(BJ)": -2.67, "rev-vdW-DF2": -2.65, "RPBE": -2.01, "ωB97M-V": -2.85}, {"member": "COF₂", "note": "O* + COF₂ → O–COF* + F*. It's to the lowest product that was found, and not the path's own. In that product the ligand is mainly on another metal atom than the reacting one. Its own record lists a doubt.", "r²SCAN+rVV10": -3.29, "HSE06-D3(BJ)": -3.2, "rev-vdW-DF2": -3.05, "RPBE": -2.41, "ωB97M-V": -3.29}, {"member": "MoF₆", "note": "O* + MoF₆ → O–MoF₅* + F*. It's to the lowest product that was found, and not the path's own. In that product the ligand is mainly on another metal atom than the reacting one. Its own record lists a doubt.", "r²SCAN+rVV10": -3.46, "HSE06-D3(BJ)": -3.32, "rev-vdW-DF2": -2.98, "RPBE": -1.9}, {"member": "NbF₅", "note": "O* + NbF₅ → O–NbF₄* + F*. It's to the lowest product that was found, and not the path's own. In that product the ligand is mainly on another metal atom than the reacting one. Its own record lists a doubt.", "r²SCAN+rVV10": -3.7, "HSE06-D3(BJ)": -3.62, "rev-vdW-DF2": -3.29, "RPBE": -2.35, "ωB97M-V": -3.62}, {"member": "SF₄", "note": "No reliable value was found."}, {"member": "SiF₄", "note": "O* + SiF₄ → O–SiF₃* + F*. It's to the lowest product that was found, and not the path's own. In that product the ligand is mainly on another metal atom than the reacting one. Its own record lists a doubt.", "r²SCAN+rVV10": -2.74, "HSE06-D3(BJ)": -2.64, "rev-vdW-DF2": -2.42, "RPBE": -1.59, "ωB97M-V": -2.68}, {"member": "TiF₄", "note": "O* + TiF₄ → O–TiF₃* + F*. It's to the lowest product that was found, and not the path's own. In that product the ligand is mainly on another metal atom than the reacting one. Its own record lists a doubt.", "r²SCAN+rVV10": -3.48, "HSE06-D3(BJ)": -3.38, "rev-vdW-DF2": -3.03, "RPBE": -2.11, "ωB97M-V": -3.36}], "agreement": {"margin": 0.03, "all methods but RPBE": {"on_each_member's_sign": {"agree": 7, "disagree": 0}, "on_each_pair's_order": {"agree": 16, "disagree": 2, "too_close_to_tell": 3}}, "all methods": {"on_each_member's_sign": {"agree": 7, "disagree": 0}, "on_each_pair's_order": {"agree": 13, "disagree": 5, "too_close_to_tell": 3}}, "HSE06-D3(BJ) against r²SCAN+rVV10": {"on_each_member's_sign": {"agree": 7, "disagree": 0}, "on_each_pair's_order": {"agree": 18, "disagree": 0, "too_close_to_tell": 3}, "mean_difference": 0.111, "mean_absolute_difference_as_percent_of_the_mean_size": 3.5, "mean_absolute_difference_in_changes_between_members_as_percent_of_their_mean_size": 6.8}, "rev-vdW-DF2 against r²SCAN+rVV10": {"on_each_member's_sign": {"agree": 7, "disagree": 0}, "on_each_pair's_order": {"agree": 17, "disagree": 2, "too_close_to_tell": 2}, "mean_difference": 0.331, "mean_absolute_difference_as_percent_of_the_mean_size": 10.4, "mean_absolute_difference_in_changes_between_members_as_percent_of_their_mean_size": 32.2}, "ωB97M-V against r²SCAN+rVV10": {"on_each_member's_sign": {"agree": 6, "disagree": 0}, "on_each_pair's_order": {"agree": 14, "disagree": 1}, "mean_difference": 0.045, "mean_absolute_difference_as_percent_of_the_mean_size": 2.1, "mean_absolute_difference_in_changes_between_members_as_percent_of_their_mean_size": 15.7}, "RPBE against r²SCAN+rVV10": {"on_each_member's_sign": {"agree": 7, "disagree": 0}, "on_each_pair's_order": {"agree": 14, "disagree": 5, "too_close_to_tell": 2}, "mean_difference": 1.14, "mean_absolute_difference_as_percent_of_the_mean_size": 35.9, "mean_absolute_difference_in_changes_between_members_as_percent_of_their_mean_size": 77.0}}}]}